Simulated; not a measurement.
{"formula": "Fr2MnS2", "space_group": "Ibam", "property": "magnetic ground state among collinear orders", "method": {"name": "r²SCAN+rVV10", "program": "dft", "known_error": "On insulators without a U in our tests, it told rightly whether a magnet has a net moment or is an antiferromagnet in 124 of 135, missed measured ordered moments by 0.4 μB on average, and gave an order to 9 of 22 that really have none."}, "notes": ["The moments are spins alone, and a site's is that within a sphere whose radius is about 0.4 of its atom's shortest bond.", "The values with spin–orbit coupling rest on a further run, with no atom moved and the spins started along c. All the others leave it out.", "Nearly all the compounds of Fr from which the hull is built are copies of like elements' compounds, so a missing competing phase is likelier than usual.", "Without a U, the gap in r²SCAN+rVV10 of a compound with moments on an open d shell can be several times too narrow."], "caution": "Some of these results are doubtful; see the notes after them.", "values": {"magnetic_order": "antiferromagnetic", "kind_of_order_is_decided_in_this_method": true, "net_moment_μB_per_formula_unit": 0.0, "site_moments_μB": {"Mn": [4.09, -4.09]}, "with_spin_orbit": {"sizes_of_spin_moments_μB": {"Mn": 4.09}}, "without_it_on_the_same_k_points": {"sizes_of_spin_moments_μB": {"Mn": 4.09}}, "list_of_orders": [{"order": "the ground state's order (spins opposed in all of the Mn–Mn pairs at 3.26 Å, none at 7.37 Å and none at 7.95 Å)", "energy_meV_per_magnetic_atom": -135}, {"order": "spins opposed in all of the Mn–Mn pairs at 3.26 Å, all at 7.37 Å and half at 7.95 Å", "energy_meV_per_magnetic_atom": -135}, {"order": "spins opposed in all of the Mn–Mn pairs at 3.26 Å, none at 7.37 Å and all at 7.95 Å", "energy_meV_per_magnetic_atom": -135}, {"order": "spins opposed in half of the Mn–Mn pairs at 3.26 Å, all at 7.37 Å and half at 7.95 Å", "energy_meV_per_magnetic_atom": -69}, {"order": "parallel spins", "energy_meV_per_magnetic_atom": 0}]}, "structure": {"cell": {"a": 7.415, "b": 14.113, "c": 6.385}, "sites": [["Fr", "8j", 0.1626, 0.3477, 0], ["Mn", "4a", 0, 0, 0.25], ["S", "8j", 0.1732, 0.0922, 0]], "relaxed_in": "r²SCAN+rVV10", "starting_structure": "a guess, made by putting other elements into another crystal's structure, with its cell estimated from like compounds, by learned potentials and a fit to DFT's volumes"}, "ground_state": {"method": "r²SCAN+rVV10", "program": "dft", "energy_above_hull_meV_per_atom": 0}, "notes_on_the_results": {"notes": ["By their coarse meshes of k-points, the list's energies can be several meV off.", "Spins are opposed in all of the Mn–Mn pairs at 3.19 Å. The spins form alternating (001) layers, 3.2 Å apart.", "This is the lowest state found from eight collinear starts. The list's distances and energies, per Mn, are from rougher runs with fewer k-points, on the structure relaxed from parallel spins. With the two compared states relaxed and with the full k-points, this state lies 149 meV per Mn below parallel spins. The list leaves out further states, from −69 up."]}}